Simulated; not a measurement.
{"subject": "Segregation of Hf to the Σ13 (510)[001] symmetric tilt boundary of Mo (bcc)", "series": ["Guests at the Σ13 (510)[001] symmetric tilt boundary of Mo (bcc), in which the guest changes", "Hf at the grain boundaries of Mo (bcc), in which the boundary changes", "Hf at the Σ13 (510)[001] symmetric tilt boundary of bcc metals, in which the host changes"], "method": "Plane-wave PAW r²SCAN, at a cutoff of 450 eV, with no spin–orbit coupling, zero-point energy or entropy. The periodic cell has 126 sites and one guest for every 0.76 nm² of the boundary, 9.3 Å from its images. Its size is fixed, and its second boundary, whose atoms are held, is 13.2 Å away. The learned potential PET-MAD proposed forms at the boundary from 22 starts. r²SCAN relaxed 7 of those forms, mostly the likeliest to be lowest. The perfect crystal, in a cell of 128 sites, was searched likewise. The starts had the guest both on sites and in holes, and an atom that it replaces goes to the perfect crystal. A guest beside a vacancy wasn't tried, and a large one may lie lower there. Relaxations ran to 0.015 eV/Å, looser than the program's default, on 6 k-points with a Gaussian smearing of 0.25 eV. Each energy is a single point on 30 k-points, at a smearing of 0.15 eV, with a search for lower electronic states, extrapolated to no smearing. In those the program solves a few k-points and interpolates to the rest, which isn't its default, and the search's trials take a coarser mesh. The other cells' meshes are about as dense. The other methods are such single points on r²SCAN's lowest structures, scaled to their own volume of Mo: PBEsol (300 eV, lengths × 0.9932) and RPBE (300 eV, lengths × 1.008). Neighbours are an element's atoms up to 1.25 times as far as its nearest. A segregation energy is a form's energy less that of the guest's lowest form in the perfect crystal, so a negative one means that the boundary binds it. Whether the guest would dissolve or precipitate isn't tested.", "known_errors": "In our tests on 14 cases in metals, twice the area moved the lowest segregation energy by 0.04 eV on average (6% of the mean size, and at most 0.20 eV), and the change in the work of separation by 0.05 eV on average (5% of the mean size, and at most 0.39 eV). Harder searches on other potentials found a form over 0.05 eV lower, in the bulk or at the boundary, in none of 40 random cases, and on the faces in 1 of 40.", "lab_check": "This sort missed its lab check, of segregation energies in metals. Differences between guests' enthalpies in one metal were off by 0.43 eV, or 139% of their measured size. The median of three of our higher-energy boundaries stood for a polycrystal. Ours is the lowest site's energy at 0 K, while a measurement is made hot, and averages over many sites.", "clean_boundary": {"method": "r²SCAN", "crystal": "bcc", "sigma": 13, "disorientation_deg": 22.62, "energy_J_m2": 1.951, "excess_volume_A": 0.21, "work_of_separation_J_m2": 4.9, "roomiest_hole_radius_A": 2.31, "roomiest_hole_radius_in_the_bulk_A": 1.76, "repeat_in_coincidence_cells": 1, "found_by": "A search of 3,068 trials on interatomic potentials, ranked by the learned PET-MAD, varied the grains' slide, the boundary's number of atoms and its repeat, at the crystal's composition. r²SCAN relaxed the lowest candidates, and this is the lowest of those that ended soundly, or the simplest that ties with it."}, "in_the_perfect_crystal": [{"form": "in place of Mo", "r²SCAN": {"site_without_the_guest": {"neighbours": "14 Mo at a mean 2.91 Å", "Voronoi_volume_A3": 15.6}, "guest_to_neighbours_A": {"Mo": [2.78, 2.78, 2.78, 2.78, 2.78, 2.78, 2.78, 2.78, 3.16, 3.16, 3.16, 3.16, 3.16, 3.16]}, "guest_Voronoi_volume_A3": 16.3, "largest_move_of_the_host_A": 0.05, "guest_Bader_charge_e": 1.18}}], "at_the_boundary": [{"form": "in place of Mo, on the plane (the roomiest site)", "such_places_per_nm2": 3.95, "r²SCAN": {"site_without_the_guest": {"neighbours": "15 Mo at a mean 3.09 Å", "Voronoi_volume_A3": 18.9}, "guest_to_neighbours_A": {"Mo": [2.99, 2.99, 3.0, 3.0, 3.0, 3.0, 3.0, 3.0, 3.16, 3.16, 3.19, 3.19, 3.25, 3.54, 3.54]}, "guest_Voronoi_volume_A3": 20.0, "largest_move_of_the_host_A": 0.1, "guest_Bader_charge_e": 1.35, "segregation_energy_eV": -1.05}}, {"form": "in place of Mo, 2.2 Å from the plane", "such_places_per_nm2": 7.9, "r²SCAN": {"site_without_the_guest": {"neighbours": "12 Mo at a mean 2.89 Å", "Voronoi_volume_A3": 16.5}, "guest_to_neighbours_A": {"Mo": [2.69, 2.7, 2.78, 2.78, 2.94, 2.94, 2.99, 2.99, 3.03, 3.15, 3.16, 3.29, 3.3]}, "guest_Voronoi_volume_A3": 17.9, "largest_move_of_the_host_A": 0.14, "guest_Bader_charge_e": 1.15, "segregation_energy_eV": -0.12}}, {"form": "in place of Mo, 1.6 Å from the plane", "such_places_per_nm2": 7.9, "r²SCAN": {"site_without_the_guest": {"neighbours": "14 Mo at a mean 2.93 Å", "Voronoi_volume_A3": 16.0}, "guest_to_neighbours_A": {"Mo": [2.71, 2.72, 2.77, 2.77, 2.91, 2.91, 2.95, 2.95, 3.0, 3.15, 3.15, 3.21, 3.26, 3.28]}, "guest_Voronoi_volume_A3": 17.1, "largest_move_of_the_host_A": 0.16, "guest_Bader_charge_e": 1.2, "segregation_energy_eV": -0.07}}, {"form": "in place of Mo, 3.5 Å from the plane", "such_places_per_nm2": 7.9, "r²SCAN": {"site_without_the_guest": {"neighbours": "13 Mo at a mean 2.89 Å", "Voronoi_volume_A3": 15.7}, "guest_to_neighbours_A": {"Mo": [2.73, 2.74, 2.75, 2.76, 2.8, 2.8, 2.81, 2.81, 3.13, 3.15, 3.15, 3.15, 3.24]}, "guest_Voronoi_volume_A3": 16.4, "largest_move_of_the_host_A": 0.07, "guest_Bader_charge_e": 1.16, "segregation_energy_eV": -0.02}}, {"form": "in place of Mo, 1.3 Å from the plane", "such_places_per_nm2": 7.9, "r²SCAN": {"site_without_the_guest": {"neighbours": "10 Mo at a mean 2.78 Å", "Voronoi_volume_A3": 16.1}, "guest_to_neighbours_A": {"Mo": [2.55, 2.66, 2.67, 2.84, 2.85, 2.86, 2.87, 3.06, 3.13, 3.17, 3.17]}, "guest_Voronoi_volume_A3": 17.7, "largest_move_of_the_host_A": 0.2, "guest_Bader_charge_e": 1.07, "segregation_energy_eV": 0.24}}, {"form": "in place of Mo, 3.0 Å from the plane", "such_places_per_nm2": 7.9, "r²SCAN": {"site_without_the_guest": {"neighbours": "14 Mo at a mean 2.90 Å", "Voronoi_volume_A3": 15.4}, "guest_to_neighbours_A": {"Mo": [2.72, 2.72, 2.74, 2.75, 2.78, 2.78, 2.85, 2.86, 3.03, 3.1, 3.13, 3.16, 3.16, 3.27]}, "guest_Voronoi_volume_A3": 16.2, "largest_move_of_the_host_A": 0.09, "guest_Bader_charge_e": 1.16, "segregation_energy_eV": 0.28}}, {"form": "in place of Mo, on the plane (the tightest site)", "such_places_per_nm2": 3.95, "r²SCAN": {"site_without_the_guest": {"neighbours": "13 Mo at a mean 2.84 Å", "Voronoi_volume_A3": 15.0}, "guest_to_neighbours_A": {"Mo": [2.68, 2.69, 2.69, 2.69, 2.78, 2.79, 2.79, 2.8, 3.04, 3.04, 3.16, 3.16, 3.17]}, "guest_Voronoi_volume_A3": 15.8, "largest_move_of_the_host_A": 0.07, "guest_Bader_charge_e": 1.06, "segregation_energy_eV": 0.47}}], "lowest_form": {"segregation_energy_eV": {"r²SCAN": -1.05, "PBEsol": -1.02, "RPBE": -1.04}, "agreement": "The methods agree on the sign. In r²SCAN, PBEsol and RPBE the boundary binds the guest. They span 0.03 eV, or 3% of the largest."}, "cohesion": {"method": "The cell is parted at the weakest cut that was found for the clean boundary (others may be as weak) by 13 Å of vacuum, with a dipole correction, and relaxed. The change in the work of separation is the guest's energy on the faces less that in its lowest form at the boundary (Rice and Wang's measure), so a positive one strengthens it and a negative one embrittles it. This is ideal brittle parting, with no plasticity, and it matters only as far as the guest gathers there. r²SCAN relaxed 3 of the potential's forms on the faces.", "lab_check": "This sort passed its lab check, of the sign of a guest's effect on cohesion in metals. Most of those measurements are loose, and the size of the change is unchecked.", "with_the_guest_in_its_lowest_form_on_or_just_under_either_face": {"form": "in place of Mo, 0.2 Å beneath the outermost plane of a face", "r²SCAN": {"site_without_the_guest": {"neighbours": "9 Mo at a mean 2.90 Å"}, "guest_off_that_site_A": 0.39, "guest_to_neighbours_A": {"Mo": [2.83, 2.83, 2.88, 2.88, 3.08, 3.08, 3.17, 3.23, 3.32]}, "largest_move_of_the_host_A": 0.1, "guest_Bader_charge_e": 0.99, "change_in_work_function_eV": -0.07, "segregation_energy_eV": -0.86}, "change_in_work_of_separation_eV_per_guest": {"r²SCAN": 0.19, "PBEsol": 0.14, "RPBE": 0.23}, "at_this_coverage": {"r²SCAN": {"J_m2": 0.04, "percent_of_the_clean_work": 0.8}}, "agreement": "The methods agree on the sign. In r²SCAN, PBEsol and RPBE it raises the work of separation of the boundary. They span 0.09 eV, or 39% of the largest."}, "with_the_guest_left_where_that_cut_finds_it": "the same form"}, "structure": {"about": "The lowest form at the boundary, relaxed in r²SCAN, in Å, from the guest outwards. The boundary is normal to z.", "cell": [[4.726, 8.033, 0.0], [-4.726, 8.033, 0.0], [0.0, 0.0, 26.383]], "atoms": "Hf 0.00 0.00 0.00; Mo -1.59 1.09 2.29; Mo 1.59 1.09 -2.29; Mo -1.59 -1.93 1.64; Mo 1.60 -1.93 -1.64; Mo -1.60 1.09 -2.29; Mo 1.61 1.09 2.29; Mo -1.60 -1.93 -1.64; Mo 1.61 -1.93 1.64; Mo 3.16 -0.14 0.00; Mo -3.16 -0.14 0.00; Mo -0.01 2.92 -1.30; Mo 0.01 2.92 1.30; Mo 0.00 -3.25 0.00; Mo 0.01 -0.72 3.47; Mo -0.01 -0.72 -3.47; Mo -3.15 -0.72 3.48; Mo 3.15 -0.71 -3.48; Mo -3.16 -0.71 -3.48; Mo 3.16 -0.72 3.48; Mo -0.01 2.35 -4.20; Mo 0.01 2.35 4.20; Mo -0.01 -3.81 -2.98; Mo 0.01 -3.81 2.98; Mo -1.57 4.74 0.00; Mo 1.57 4.74 0.00; Mo -1.57 4.25 2.98; Mo 1.57 4.25 -2.98; Mo -1.59 4.25 -2.98; Mo 1.59 4.25 2.98; Mo -1.56 -5.13 1.26; Mo 1.56 -5.13 -1.26; Mo 1.59 -5.13 1.26; Mo -1.59 -5.13 -1.26; Mo -1.57 0.51 5.36; Mo 1.57 0.51 -5.37; Mo 1.58 0.51 5.36; Mo -1.58 0.51 -5.36; Mo -1.57 -2.56 4.76; Mo 1.57 -2.56 -4.76; Mo 1.58 -2.56 4.76; Mo -1.58 -2.56 -4.76; Mo -3.14 2.35 4.18; Mo 3.14 2.35 -4.18; Mo -3.16 2.35 -4.18; Mo 3.16 2.35 4.18; Mo 0.01 6.12 1.61; Mo 0.00 6.12 -1.61; Mo 0.00 -1.34 6.61; Mo 0.00 -1.34 -6.61; Mo -1.57 3.62 6.00; Mo 1.57 3.62 -6.00; Mo 1.58 3.62 6.00; Mo -1.58 3.61 -6.00; Mo 0.00 5.47 -4.75; Mo 0.01 5.48 4.75; Mo 0.01 -6.97 2.21; Mo -0.01 -6.97 -2.21; Mo 0.00 1.75 -7.22; Mo 0.01 1.75 7.22; Mo -3.15 -1.34 6.61; Mo 3.15 -1.34 -6.61; Mo -3.15 -1.34 -6.61; Mo 3.16 -1.34 6.61; Mo 0.00 -4.42 6.00; Mo 0.00 -4.42 -6.00; Mo -3.15 1.75 7.21; Mo 3.15 1.75 -7.21; Mo -3.15 1.75 -7.21; Mo 3.16 1.75 7.21; Mo -1.57 -0.11 8.46; Mo 1.58 -0.11 8.46; Mo 1.57 -0.11 -8.46; Mo -1.58 -0.11 -8.46; Mo -1.57 -3.19 7.87; Mo 1.57 -3.19 -7.87; Mo -1.58 -3.19 -7.87; Mo 1.58 -3.19 7.87; Mo 0.00 -7.52 5.35; Mo -0.01 -7.52 -5.35; Mo 0.00 4.85 -7.87; Mo 0.00 4.85 7.87; Mo -1.57 3.01 9.03; Mo 1.58 3.01 9.03; Mo 1.57 3.01 -9.03; Mo -1.58 3.01 -9.03; Mo 0.00 -1.96 9.75; Mo 0.00 -1.96 -9.75; Mo 0.00 1.12 10.22; Mo 0.00 1.12 -10.22; Mo 0.00 -5.02 9.03; Mo 0.00 -5.02 -9.03; Mo -3.15 -1.96 9.75; Mo 3.15 -1.96 -9.75; Mo 3.15 -1.96 9.75; Mo -3.15 -1.96 -9.75; Mo -3.15 1.13 10.22; Mo 3.15 1.12 -10.22; Mo 3.15 1.13 10.22; Mo -3.15 1.13 -10.22; Mo 0.00 7.92 8.46; Mo 0.00 7.92 -8.46; Mo 1.58 -0.76 11.58; Mo -1.58 -0.76 11.58; Mo 1.58 -0.76 -11.59; Mo -1.58 -0.76 -11.59; Mo -1.58 -3.74 11.00; Mo 1.57 -3.74 -11.01; Mo -1.58 -3.74 -11.01; Mo 1.58 -3.74 11.01; Mo 0.00 4.30 11.00; Mo 0.00 4.30 -11.00; Mo 1.58 2.44 11.92; Mo -1.58 2.44 11.92; Mo 1.58 2.44 -11.92; Mo -1.58 2.44 -11.92; Mo 0.00 -5.59 11.92; Mo 0.00 -5.59 -11.92; Mo 0.00 0.60 13.19; Mo 0.00 -2.54 13.19; Mo 3.15 0.60 13.19; Mo -3.15 0.60 13.19; Mo 0.00 7.28 11.58; Mo 0.00 7.28 -11.59; Mo 3.15 -2.54 13.19; Mo -3.15 -2.54 13.19"}, "run_times": ["relaxations with the learned potential PET-MAD, which propose the guest's sites, 3 runs (126 to 128 atoms): 93 to 219 s each on 16 vCPUs (AMD EPYC).", "r²SCAN relaxation, 13 runs (126 to 129 atoms): 177 to 1,508 s each on 8 vCPUs (AMD EPYC, Intel Xeon).", "r²SCAN single point, with a search for lower electronic states, in the DFT code, 8 runs (126 to 128 atoms): 340 to 2,235 s each on 16 vCPUs (AMD EPYC, Intel Xeon).", "r²SCAN single point, with a search for lower electronic states, in the DFT code, 2 runs (126 to 128 atoms): 34 to 90 s each on one H100.", "PBEsol stresses of the perfect crystal, for its lattice, in the DFT code (1 atoms): 5 s on 16 vCPUs (AMD EPYC).", "PBEsol single point, with a search for lower electronic states, in the DFT code, 2 runs (126 to 128 atoms): 22 to 26 s each on one H100.", "PBEsol single point, with a search for lower electronic states, in the DFT code, 2 runs (126 to 128 atoms): 144 to 332 s each on 16 vCPUs (AMD EPYC).", "RPBE stresses of the perfect crystal, for its lattice, in the DFT code (1 atoms): 4 s on 16 vCPUs (AMD EPYC).", "RPBE single point, with a search for lower electronic states, in the DFT code, 2 runs (126 to 128 atoms): 16 to 29 s each on one H100.", "RPBE single point, with a search for lower electronic states, in the DFT code, 2 runs (126 to 128 atoms): 100 to 307 s each on 16 vCPUs (AMD EPYC).", "r²SCAN single point, with a search for lower electronic states, in the DFT code, 2 runs (126 atoms): 40 to 65 s each on one H200.", "PBEsol single point, with a search for lower electronic states, in the DFT code, 2 runs (126 atoms): 19 to 23 s each on one H200.", "RPBE single point, with a search for lower electronic states, in the DFT code, 2 runs (126 atoms): 24 to 25 s each on one H200.", "r²SCAN relaxation (126 atoms): 16 s on one H200.", "r²SCAN relaxation, 3 runs (126 atoms): 472 to 1,437 s each on 16 vCPUs (AMD EPYC, Intel Xeon).", "r²SCAN relaxation (126 atoms): 40 s on one H100."]}